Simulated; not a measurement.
{"formula": "CoPS", "space_group": "Pbca", "property": "orbital make-up of the electronic states", "method": {"name": "r²SCAN, with Löwdin's projections of the states", "program": "our DFT code", "known_error": "In our tests on 61 crystals, our DFT code and VASP agreed within 0.05 eV on a centre and 1 point on a share nine times in ten, but another choice of orbitals often changes a share by 10 to 60% of itself, and typically moves a centre by 0.1 eV, or by 0.3 for an early metal's d and 0.7 for a metal's p."}, "notes": ["Our DFT code projects the states on free atoms' orbitals, made orthogonal by Löwdin's method, and our own script averages over energy, so counts and shares are approximate.", "A shell's centre is the mean energy of the middle 80% of its filled states, over all its element's atoms, and its marks are the means around their 10% and 90% points. Its count includes its share of the bonds, so a formally empty shell has one too.", "Energies are from the valence-band top, and states are counted down to −12 eV, or −17 for P 3p and S 3p. A shell may have gaps between its marks, so its centre is a mean and needn't be a level. Weight in a distant band can pull a mark far out, and the centre too.", "The shares of the highest filled and the lowest empty state are means over any states that are degenerate with them. Those within 0.3 eV can differ, since a flatter band nearby can outweigh that state.", "The rest of the states lies in shells that aren't named, such as most elements' outer s, or in no orbital, as between the atoms. Most metals' empty p shells aren't projected on, so their neighbours' counts and shares take in part of that weight.", "The remaining notes are on the crystal's structure and ground state.", "The gap in r²SCAN is typically 20 to 30% too narrow, by our tests."], "values": {"filled_shells": {"Co 3d": {"electrons_per_atom": 7.9, "centre_eV": -1.79, "lower_mark_eV": -4.4, "upper_mark_eV": -0.8}, "P 3p": {"electrons_per_atom": 3.4, "centre_eV": -3.98, "lower_mark_eV": -9.2, "upper_mark_eV": -1.1}, "S 3p": {"electrons_per_atom": 4.4, "centre_eV": -4.41, "lower_mark_eV": -8.0, "upper_mark_eV": -1.3}}, "shares_within_0.3_eV_of_the_valence_band_top_percent": {"Co 3d": 39, "S 3p": 28, "P 3p": 25, "the rest": 8}, "shares_within_0.3_eV_of_the_conduction_band_bottom_percent": {"Co 3d": 60, "S 3p": 13, "P 3p": 12, "the rest": 15}, "shares_of_the_highest_filled_state_percent": {"S 3p": 38, "P 3p": 29, "Co 3d": 25, "the rest": 8}, "shares_of_the_lowest_empty_state_percent": {"Co 3d": 67, "S 3p": 14, "P 3p": 3, "the rest": 16}}, "structure": {"cell": {"a": 5.404, "b": 5.462, "c": 10.826}, "sites": [["Co", "8c", 0.0051, 0.1845, 0.1256], ["P", "8c", 0.1204, 0.6862, 0.5684], ["S", "8c", 0.1156, 0.0767, 0.3233]], "relaxed_in": "r²SCAN", "starting_structure": "a guess, made by putting other elements into another crystal's structure, and relaxing or resizing it with learned potentials"}, "ground_state": {"method": "r²SCAN", "program": "our DFT code", "energy_above_hull_meV_per_atom": 0, "magnetic_order": "none"}, "run_times": {"this_property": ["Our DFT code, r²SCAN single point with density of states (24 atoms, 75 k-points, 500-point k-mesh for the density of states): 43 s on 16 vCPUs (AMD EPYC)."]}}